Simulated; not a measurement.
{"formula": "BaAcAg4", "space_group": "P6/mmm", "property": "orbital make-up of the electronic states", "method": {"name": "r²SCAN, with Löwdin's projections of the states", "program": "our DFT code", "known_error": "In our tests on 61 crystals, our DFT code and VASP agreed within 0.05 eV on a centre and 1 point on a share nine times in ten, but another choice of orbitals often changes a share by 10 to 60% of itself, and typically moves a centre by 0.1 eV, or by 0.3 for an early metal's d and 0.7 for a metal's p."}, "notes": ["Our DFT code projects the states on free atoms' orbitals, made orthogonal by Löwdin's method, and our own script averages over energy, so counts and shares are approximate.", "A shell's centre is the mean energy of the middle 80% of its filled states, over all its element's atoms, and its marks are the means around their 10% and 90% points. Its count includes its share of the bonds, so a formally empty shell has one too.", "Energies are from the Fermi level, and states are counted down to −12 eV, or −17 for Ba 5p and Ac 6d. A shell may have gaps between its marks, so its centre is a mean and needn't be a level. Weight in a distant band can pull a mark far out, and the centre too.", "Densities of states are of both spins, and are converged to about 5%, except beside narrow peaks and in dips. Those at the Fermi level are averaged over about 0.1 eV, so beside a steep edge they take in its tail.", "The rest of the states lies in shells that aren't named, such as most elements' outer s, or in no orbital, as between the atoms. Most metals' empty p shells aren't projected on, so their neighbours' counts and shares take in part of that weight.", "The empty d shell of Ba is projected on for the shares, and not for the counts.", "The d shells of Ba and Ac are wide enough to take in part of the neighbours' states, so their weight in the filled states and at the Fermi level can be too high.", "The f shell of Ac is empty in the free atom, so its count is mixed in from other states, and its weight in the filled states and at the Fermi level depends much on the projection.", "These states are calculated without spin–orbit coupling, which would split Ba 5p."], "structure": {"cell": {"a": 4.844, "c": 8.441}, "sites": [["Ba", "1a", 0, 0, 0], ["Ac", "1b", 0, 0, 0.5], ["Ag", "4h", "1/3", "2/3", 0.2732]], "relaxed_in": "r²SCAN", "starting_structure": "a guess, made by putting other elements into another crystal's structure, and relaxing or resizing it with learned potentials"}, "values": {"filled_shells": {"Ba 5p": {"electrons_per_atom": 6.0, "centre_eV": -14.28, "lower_mark_eV": -14.4, "upper_mark_eV": -14.2}, "Ac 6d": {"electrons_per_atom": 2.4, "centre_eV": -2.37, "lower_mark_eV": -5.6, "upper_mark_eV": -0.2}, "Ac 5f": {"electrons_per_atom": 0.4, "centre_eV": -2.54, "lower_mark_eV": -5.6, "upper_mark_eV": -0.2}, "Ag 4d": {"electrons_per_atom": 9.8, "centre_eV": -5.07, "lower_mark_eV": -5.8, "upper_mark_eV": -4.3}}, "states_at_the_fermi_level_per_eV_per_atom": 0.62, "mean_states_per_eV_per_atom_in_ranges_from_the_fermi_level": {"−1.5 to 0 eV": 0.35, "−0.3 to 0 eV": 0.49, "0 to 0.3 eV": 0.73, "0 to 1.5 eV": 0.83}, "shares_at_the_fermi_level_percent": {"Ac 6d": 38, "Ba 5d": 22, "Ac 5f": 4, "Ag 4d": 4, "the rest": 32}, "states_at_the_fermi_level_per_eV_per_atom_of_its_element": {"Ba 5d": 0.83, "Ac 6d": 1.42, "Ac 5f": 0.15, "Ag 4d": 0.035}}, "ground_state": {"method": "r²SCAN", "program": "our DFT code", "energy_above_hull_meV_per_atom": 2, "magnetic_order": "none"}, "notes_on_the_results": {"notes": ["Within 1.5 eV of the Fermi level the density of states, per eV and atom and averaged over about 0.1 eV, is highest (1.51) at +0.90 eV. It stays above half of that from +0.63 to +1.33 eV. Within 1.5 eV of the Fermi level it is lowest (0.25) at −0.55 eV."]}, "run_times": {"this_property": ["Our DFT code, r²SCAN single point with density of states, 2 runs (6 atoms, 405 k-points, 2,048-point k-mesh for the density of states): 64 s each on 4 vCPUs (Intel Xeon).", "Of these, the runs added for the analysis of the shells (methods run: r²SCAN) used 4.3 vCPU-minutes.", "Of these, the runs added for the analysis of the Fermi level (methods run: r²SCAN) used 4.3 vCPU-minutes.", "A calculation may also rest on runs that weren't added for it."]}}